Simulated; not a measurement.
{"reaction": "ReCl5 + SiH(CH3)3 → ReHCl4 + SiCl(CH3)3", "what": "Exchange of ligands in the gas: Cl on Re changes places with H on the Si of SiH(CH3)3.", "about": "One reaction of two uncharged molecules in the gas. The first is a precursor for atomic layer or chemical vapour deposition, a fragment of one or the product of its earlier exchanges, and the other a co-reactant, etchant, by-product or radical that it may meet. Such reactions run where doses overlap, and are only analogues of those on a surface. The reaction was listed by rule, so the same pair may react faster in another way, and its molecules may never have been made. Each is taken as a monomer, though some, such as BH3 and many of Al's, dimerise. Formulas show which atoms are joined, and no multiple bonds.", "method": {"program": "PySCF 2.15.1, in Gaussian basis sets with density fitting. Elements beyond Kr have scalar-relativistic core potentials, and lighter ones no relativity.", "search": "The learned potential OrbMol-v2 searched each molecule's shapes, conformers and spins. It sought the path from random guesses with the bonds half made, and by drawing the free molecules together, and followed each saddle down on both sides. Isomers of one complex are taken to interconvert freely.", "structures": "The lowest few forms of each molecule and the lowest path's saddles were relaxed in ωB97X-D3(BJ), in def2-TZVP with def2-SVP on C and H. So were that path's intermediates, and the reactants' complex and the deepest one where the potential binds them by over 34 kJ/mol, in one whole spin. That functional also gave the harmonic vibrations (by finite differences), the dipoles, the Mayer bond orders and the Hirshfeld charges, whose free atoms are spherical, spin-restricted Hartree–Fock ones. A structure that is marked as repeated is ωB97X-V's instead, as are its vibrations.", "energies": "Single points on those structures in def2-TZVPD, with no counterpoise correction. ωB97M-V is the main method, and each molecule has the spin that is lowest in it. Open shells are unrestricted, and so is a singlet saddle, pair's complex or molecule with a partly filled d shell, where ωB97X-D3(BJ) finds that lower. Those states were tested for stability only in that functional, from which the others start. The d⁰ molecules of Cr, Ru and Os were tested too, unless a doubt says otherwise, but are taken as open shells only where all four functionals prefer that by 8 kJ/mol or more, since exact exchange favours it. Other singlet molecules are restricted and untested. r²SCAN has no exact exchange, and usually puts barriers too low. Spin–orbit coupling is left out, but for the levels of free O, OH and halogen atoms, which are from separate first-order PBE0 runs in our DFT code.", "CCSD(T)": "On restricted Hartree–Fock orbitals with a frozen core, in def2-TZVPP, plus MP2's change on going to def2-QZVPP. It isn't extrapolated to a complete basis. Transition metals' outer s and p shells, and the d shells of Ga to Br and In to I, are correlated in these valence bases with no counterpoise correction, which overbinds their saddles and complexes (by up to 26 kJ/mol, or 39%, in a few tests in MP2).", "thermal_terms": "Ideal gases at 1 bar, of rigid rotors with unscaled harmonic vibrations, each in one conformer. The entropy of modes under about 100 cm⁻¹ is damped by Grimme's formula. All the methods share these terms.", "rates": "Transition-state theory from the free reactants over each saddle, with Eckart's tunnelling. That is in series with their meeting, as hard spheres 5 Å across, and with the products' parting, by detailed balance with such a meeting (or for a single product, with its falling apart at kT/h). They're forward rates, in the limit of high pressure, with any complex in a steady state. An error of 10 kJ/mol changes one eightfold at 300 °C. The shared entropies' error can be tenfold too, and isn't in the spread."}, "known_errors": ["Against measurements on small molecules, ωB97M-V missed three of our five marks. Its reaction enthalpies are off by 7 kJ/mol on average (8%) in 27 cases with no transition metal, which passed, and by 20 (24%) in 14 with one, which missed. Its 16 rates of abstraction are off threefold on average, which passed. Its 12 other rates are off twentyfold, and their changes between like cases by 106%, which missed. The worst are its only two of transition metals: Ti(NMe2)4 with NH3 is ten million times too slow, for no known reason, and Fe(CO)4 with H2, which changes spin, 20,000 times too fast. Its 20 activation energies are off by 7 kJ/mol (42%), which missed. In that order CCSD(T), which lacks that Ti case, is off by 6%, 16%, elevenfold, eightfold and 21%. Four more cases have no calculated rate. Nearly all the rates are of silanes and germanes, and none is of Mo, W, Ru, Rh or Ir, nor of an exchange between centres, a silylation, an addition to an oxo or a transfer of O.", "In 47 random cases with a rate, most of them small, a separate search from other random starts gave one over ten times higher in 1 (2%), by 300,000 times, and over ten times lower in 2.", "DFT refines only the potential's lowest saddle for a stage, unless that fails. "], "molecules": {"ReCl5": {"spin": "triplet", "other_spins_over_it_kJ_mol": {"singlet, as one determinant that mixes spins (⟨S²⟩ is 1.00 in ωB97M-V), so the pure spin's gap can be twice this": {"ωB97M-V": 32.3, "PW6B95-D3(BJ)": 27.5, "PBE0-D3(BJ)": 29.9, "r²SCAN-D4": 32.7}}, "reacting_bonds": ["Re–Cl 2.29 Å, order 1.04"], "charges_e": ["Re +0.46"], "dipole_D": 0.01, "symmetry_number": 6}, "SiH(CH3)3": {"spin": "singlet", "reacting_bonds": ["Si–H 1.49 Å, order 0.94"], "charges_e": ["Si +0.36"], "dipole_D": 0.64, "symmetry_number": 3}, "ReHCl4": {"spin": "triplet", "other_spins_over_it_kJ_mol": {"singlet, as one determinant that mixes spins (⟨S²⟩ is 1.00 in ωB97M-V), so the pure spin's gap can be twice this": {"ωB97M-V": 31.5, "PW6B95-D3(BJ)": 27.7, "PBE0-D3(BJ)": 29.8, "r²SCAN-D4": 33.3}}, "reacting_bonds": ["Re–H 1.63 Å, order 0.94"], "charges_e": ["Re +0.43"], "dipole_D": 0.05, "symmetry_number": 2}, "SiCl(CH3)3": {"spin": "singlet", "reacting_bonds": ["Si–Cl 2.08 Å, order 1.09"], "charges_e": ["Si +0.39"], "dipole_D": 2.32, "symmetry_number": 3}}, "reaction_enthalpy_at_298_K_kJ_mol": {"ωB97M-V": -61.3, "PW6B95-D3(BJ)": -48.4, "PBE0-D3(BJ)": -52.0, "r²SCAN-D4": -46.5, "CCSD(T)": -52.5, "range": "14.8 kJ/mol, 28% of their mean size", "signs": "agree"}, "of_which_zero_point_kJ_mol": 0.0, "reaction_entropy_at_298_K_J_mol_K": 17.5, "ωB97M-V_reaction_free_energy_at_1_bar_kJ_mol": {"100 °C": -67.8, "200 °C": -69.5, "300 °C": -71.1, "400 °C": -72.8}, "paths": [{"whole_spin": "triplet", "tries": 152, "path": "The lowest that one search found. A lower one may exist.", "another_search": "Those tries were in two searches, and the other's path is 0.0 powers of ten slower at 300 °C in ωB97M-V.", "stages": [{"saddle_between": "the reactants' complex and the products' complex, by descents on the potential, whose saddle is like this one", "imaginary_mode_cm-1": "158i", "enthalpy_over_the_free_reactants_at_298_K_kJ_mol": {"ωB97M-V": 5.2, "PW6B95-D3(BJ)": 9.6, "PBE0-D3(BJ)": 7.7, "r²SCAN-D4": 13.0, "range": "7.8 kJ/mol, 88% of their mean size", "signs": "agree"}, "of_which_zero_point_kJ_mol": 4.0, "entropy_at_298_K_J_mol_K": -167.7, "parting": ["Re–Cl 2.39 Å, order 0.71", "Si–H 1.79 Å, order 0.25"], "forming": ["Re–H 1.69 Å, order 0.60", "Si–Cl 2.53 Å, order 0.45"], "other_bonds_between_the_two": ["Re–Si 3.13 Å, order 0.19"], "charge_on_the_first_reactants_atoms_e": -0.21, "spin_on_them": 2.0, "structure_Å": "Re 0.00 0.00 0.00; Cl 0.11 1.80 1.43; Cl 0.72 -1.45 1.75; Cl 2.16 0.21 -0.56; Cl -0.30 -1.88 -1.32; Cl -1.52 1.06 -1.23; C -3.28 -1.76 0.66; H -4.04 -2.47 1.02; H -3.09 -1.98 -0.40; H -3.69 -0.74 0.73; Si -1.75 -1.97 1.70; H -1.34 -0.39 0.95; C -1.97 -1.24 3.38; H -1.87 -0.14 3.35; H -2.98 -1.48 3.74; H -1.23 -1.63 4.10; C -1.26 -3.76 1.62; H -2.17 -4.37 1.74; H -0.54 -4.02 2.40; H -0.82 -4.00 0.64"}]}], "rates": {"°C": [100, 200, 300, 400], "log10_rate_constant_cm3_per_molecule_and_s": {"ωB97M-V": [-16.0, -15.7, -15.5, -15.4], "PW6B95-D3(BJ)": [-16.6, -16.2, -15.9, -15.7], "PBE0-D3(BJ)": [-16.3, -16.0, -15.8, -15.6], "r²SCAN-D4": [-17.1, -16.6, -16.3, -16.0], "range": [1.1, 0.9, 0.8, 0.6]}, "ωB97M-V_log10_chance_per_collision": [-6.4, -6.2, -6.1, -6.0], "ωB97M-V_limited_at_300_°C_by": "a saddle", "ωB97M-V_tunnelling_factor_at_the_highest_saddle": [1.0, 1.0, 1.0, 1.0]}, "doubts": ["An open 5d shell has strong spin–orbit coupling, which is left out, and can move these energies by tens of kJ/mol."], "run_times": ["search over shapes, conformers and spins, with the learned potential OrbMol-v2, 4 runs (6 to 14 atoms): 17 to 32 s each on 4 vCPUs (AMD EPYC, Intel Xeon).", "ωB97X-D3(BJ) relaxations and vibrations, and single points in four functionals, in PySCF, 2 runs (6 atoms): 3,505 to 4,459 s each on 16 vCPUs (AMD EPYC).", "ωB97X-D3(BJ) relaxations and vibrations, and single points in four functionals, in PySCF (14 atoms): 213 s on 4 vCPUs (AMD EPYC).", "ωB97X-D3(BJ) relaxations and vibrations, and single points in four functionals, in PySCF (14 atoms): 279 s on 8 vCPUs (Intel Xeon).", "search for a reaction's path, with the learned potential OrbMol-v2, 2 runs (20 atoms): 574 to 1,215 s each on 16 vCPUs (AMD EPYC).", "ωB97X-D3(BJ) saddle search and vibrations, and single points in four functionals, in PySCF, 2 runs (20 atoms): 3,124 to 6,064 s each on 16 vCPUs (AMD EPYC).", "ωB97X-D3(BJ) relaxation of a complex, its vibrations, and single points in four functionals, in PySCF, 4 runs (20 atoms): 3,431 to 4,327 s each on 16 vCPUs (AMD EPYC, Intel Xeon).", "ωB97X-V relaxation of a complex, its vibrations, and single points in four functionals, in PySCF, 4 runs (20 atoms): 3,853 to 7,060 s each on 32 vCPUs (AMD EPYC, Intel Xeon).", "CCSD(T) in a triple-zeta basis, and MP2 in that and a quadruple-zeta one, in PySCF, 3 runs (6 to 14 atoms): 504 to 4,475 s each on 16 vCPUs (AMD EPYC).", "CCSD(T) in a triple-zeta basis, and MP2 in that and a quadruple-zeta one, in PySCF (14 atoms): 525 s on 8 vCPUs (Intel Xeon)."]}